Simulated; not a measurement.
{"formula": "Cs(O2)4", "space_group": "Immm", "property": "band gap", "method": {"name": "HSE06, without phonons or spin–orbit coupling", "program": "dft", "known_error": "We have no test on such magnets, and in our tests on 44 magnetic insulators of 3d metals HSE06 missed the measured gap by 0.7 eV on average."}, "notes": ["Whether the gap is direct is judged in the zone of the magnetic cell, which is twice as large as the crystal's primitive cell and folds its bands.", "The remaining notes are on the crystal's structure and ground state.", "r²SCAN+rVV10 can choose the wrong magnetic order, or give one to a crystal that really has none."], "caution": "The crystal's structure or ground state is in some doubt; see the notes after the results.", "values": {"band_gap_eV": 1.41, "gap_type": "indirect", "least_direct_gap_eV": 1.5, "sizes_of_the_largest_moments_within_atomic_spheres_μB": {"O": 0.54}}, "structure": {"cell": {"a": 6.09, "b": 6.426, "c": 6.89}, "sites": [["Cs", "2a", 0, 0, 0], ["O", "8l", 0, 0.305, 0.4097], ["O", "8m", 0.2728, 0, 0.4114]], "relaxed_in": "r²SCAN+rVV10", "starting_structure": "a guess, made by putting other elements into another crystal's structure, and relaxing or resizing it with learned potentials"}, "ground_state": {"method": "r²SCAN+rVV10", "program": "dft", "energy_above_hull_meV_per_atom": 0, "band_gap_eV": 0.62, "magnetic_order": "antiferromagnetic"}, "notes_on_the_results": {"notes": ["The remaining notes are on the crystal's structure and ground state.", "The crystal's relaxation began in space group C2/m with 9 atoms in the primitive cell, and ended within 0.03 Å of the higher symmetry of space group Immm.", "The crystal's strongest bonds, judged by their lengths, formed chains before its relaxation, and now form a three-dimensional network.", "Learned potentials relaxed some other structures of this formula and put them higher, and DFT didn't calculate them, so one may still be lower.", "In its magnetic order, a distortion strains the crystal by up to 0.4% and shifts atoms by up to 0.01 Å, which is averaged out in the structure that is given."]}, "run_times": {"this_property": ["HSE06 single point with band energies (18 atoms, 32 k-points, bands at 8 k-points, spin-polarised): 48 s on 16 vCPUs (Intel Xeon)."]}}